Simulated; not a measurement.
{"formula": "BiSb9", "space_group": "Cm", "property": "Bader charges", "method": {"name": "r²SCAN+rVV10, with Bader's analysis of the density", "program": "our DFT code", "known_error": "In our tests on over 100 crystals, our DFT code's and VASP's mean charges of an element differed by 0.01 e in the median, and by about 0.3 e at most, in perchlorates, where our DFT code's match a calculation with all the electrons."}, "notes": ["Sites are numbered by element in the order of the structure's list, and are given only where an element's atoms differ by 0.05 e or more.", "A Bader charge is not an oxidation state: in a salt it's usually smaller, and in an alloy it also counts how the atoms share the space.", "Our own script averages the atoms' charges, and gives any maximum of the density on a bond between two like atoms of a non-metal or metalloid to those atoms.", "Electrons between the atoms, as in an electride, count as an atom's unless the density has a maximum there.", "The values leave out spin–orbit coupling."], "values": {"mean_charges_e": {"Bi": 0.19, "Sb": -0.02}, "charges_of_unlike_sites_e": {"Sb1": -0.08, "Sb2": 0.01, "Sb3": -0.01, "Sb4": -0.07, "Sb5": 0.02}, "mean_basin_volumes_Å3": {"Bi": 31.6, "Sb": 31.2}}, "structure": {"cell": {"a": 7.53, "b": 21.748, "c": 4.566, "beta": 123.28}, "sites": [["Bi", "2a", 0, 0, 0], ["Sb", "2a", 0.4757, 0, 0.4046], ["Sb", "4b", 0.0064, 0.3996, 0.0105], ["Sb", "4b", 0.4695, 0.1993, 0.4065], ["Sb", "4b", 0.4684, 0.3971, 0.407], ["Sb", "4b", 0.5056, 0.2987, 0.0113]], "relaxed_in": "r²SCAN+rVV10", "starting_structure": "a guess, made by putting other elements into another crystal's structure, and relaxing or resizing it with learned potentials"}, "ground_state": {"method": "r²SCAN+rVV10", "program": "our DFT code", "energy_above_hull_meV_per_atom": 3, "magnetic_order": "none"}, "run_times": {"this_property": ["Our DFT code, r²SCAN+rVV10 single point with Bader charges (10 atoms, 297 k-points): 28 s on 16 vCPUs (AMD EPYC)."]}}